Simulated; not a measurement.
{"material": "Cmcm ScSi(010) on I-42d CuAlTe₂(110)", "family": "metals on semiconductors and insulators", "design": {"substrate": "CuAlTe2", "film": "ScSi", "fit": 1}, "method": "One abrupt interface between two stoichiometric slabs in vacuum, at 0 K, with the film strained to the substrate. Indices are on the axes of each space group's standard setting. Each crystal was relaxed beforehand in r²SCAN+rVV10 in VASP. The learned potential PET-MAD ranked its faces and endings, and with D3 chose the arrangement, and but for magnetic metals and some other magnets set the film's thinning and inner displacements and each slab's far face, which DFT holds as they are. r²SCAN+rVV10 in our DFT code (PAW, 480 eV, dipole correction) relaxed up to 6 Å on each side of the interface, and the same atoms of each slab alone, for up to three pairs of endings. The values are those of the pair with the highest work of separation less the cost of its two cuts, which is the potential's less what the bare slabs gain in DFT. Band edges are those of the unstrained bulk crystals in HSE06, plus any spin–orbit shift from r²SCAN in VASP, lined up by the atoms' potentials in each slab's middle, and followed to the interface along any field there.", "check_against_measurements": {"summary": "The barriers were compared with published measurements on 249 pairs, whatever face was measured and with a pair's two barriers related by its measured gap, and were 0.45 eV off for electrons and 0.53 for holes (root mean square), with the largest misses on wide gaps. Their differences between two substrates under one metal beat predicting none, though for electrons only narrowly without the gaps of over 5 eV, but those between two metals on one substrate didn't: they were 0.44 eV off against 0.38, though 70% of those measured at 0.2 eV or more had the right sign. The works were compared with those of 62 pairs, mostly from liquid drops on ceramics or glass and then raised by 28% (the median by which the solid metals' calculated surface energies exceed their liquids' measured surface tensions), and were 0.76 J/m² too high on average, most of all on nitrides, SiC and diamond, and their differences were worse than predicting none (1.04 against 0.54 J/m²). The dipole is unchecked. Where two metals' barriers were calculated to differ by 0.65 eV or more, the measured difference was typically a third of that, so a ranking of metals is the calculation's, and may not hold in real contacts. The 25 electron barriers that were calculated at 0.6 eV or less, with 1.5 eV or more for holes, were 0.5 eV too low on average. About a fifth of the library was added after this comparison: most of its magnets, ordered alloys and semimetals, every crystal of over 24 atoms, and those with Pr, Nd or a noble gas. Eleven electron barriers with those metals, seven of them Cr's, were then 0.77 eV off, or 0.43 without Cr on BN, which was 2.2 eV too low. Three more were stopped unfinished.", "properties": {"electron barrier": {"bar": "missed, with an error in a change of substrate of 0.63 eV, against a bar of 0.40 and 1.31 for predicting no change", "least_change_taken_as_resolved": "0.65 eV"}, "hole barrier": {"bar": "missed, with an error in a change of substrate of 0.80 eV, against a bar of 0.40 and 1.71 for predicting no change", "least_change_taken_as_resolved": "0.8 eV"}}, "failed": {"a barrier's change between two metals on one substrate": "an error of 0.44 eV, against a bar of 0.40 and 0.38 for predicting no change", "work of separation": "an error in a change of 1.04 J/m², against a bar of 0.45 and 0.54 for predicting no change"}}, "known_limit": "Against measurements of liquid metals on crystals with a gap, this method's works of separation did worse than predicting no change. They are those of ideal, clean faces, and can be many times the measured ones, above all on diamond, SiC and nitrides. Our DFT code often warns that a k-mesh, which is shifted off Γ, lacks the crystal's symmetry. For 107 bulk crystals with that warning, the HSE06 gaps were within 0.1 eV of VASP's. Its effect on the slabs is untested.", "warnings": ["Nothing tests how far the two crystals would react in time, or whether this interface could be grown. Other faces, endings or oxygen contents can give very different values."], "caution": "Some of these results are doubtful; see the notes after them.", "substrate": {"formula": "CuAlTe2", "space_group": "I-42d", "lattice_lengths_A": [6.017, 6.017, 11.96], "face": "(110)", "cells_in_the_ending": 1, "outer_planes_before_relaxing": "CuAlTe₂, CuAlTe₂ at 2.2 Å", "on_the_relaxed_bare_face": "each element's outermost atom lies at a depth of 0.0 Å for Te, 1.0 Å for Cu and 1.1 Å for Al", "hse06_gap_eV": 2.11, "r2scan_rvv10_gap_without_spin_orbit_coupling_eV": 1.69, "spin_orbit_coupling_included": true, "bare_ionisation_energy_eV": 5.32, "bare_electron_affinity_eV": 3.21}, "film": {"formula": "ScSi", "space_group": "Cmcm", "lattice_lengths_A": [3.986, 9.885, 3.663], "face": "(010)", "cells_in_the_ending": 1, "outer_planes_before_relaxing": "Sc, Si at 0.6 Å, Si at 2.2 Å, Sc at 2.8 Å", "on_the_relaxed_bare_face": "each element's outermost atom lies at a depth of 0.0 Å for Sc and 0.5 Å for Si", "note": "The lattice lengths are the unstrained crystal's, and the bare levels the strained film's.", "bare_work_function_eV": 2.6}, "fit": "11 cells of ScSi(010) on 3 of CuAlTe₂(110), with [201] along [1-10], in 152.7 Å² and 240 atoms; the film is strained by −1.4% and −3.6% in the plane and +1.1% along its normal", "values": {"electron_barrier_eV": 1.38, "hole_barrier_eV": 0.73, "work_of_separation_J_per_m2": 1.14, "shortest_distance_across_A": 2.39, "interface_dipole_eV": -1.99}, "standard_errors": {}, "definitions": {"electron_barrier_eV": "The substrate's conduction edge less the Fermi level.", "hole_barrier_eV": "The Fermi level less the substrate's valence edge.", "work_of_separation_J_per_m2": "The energy to part the interface into two relaxed slabs, with the film still strained.", "shortest_distance_across_A": "The shortest distance between an atom of the substrate and one of the film.", "interface_dipole_eV": "How far joining raises the film's levels against the substrate's, from where a common vacuum level puts them."}, "search": ["the learned potential PET-MAD, with D3's dispersion, relaxed 32 placings, and has a work of separation of 1.33 J/m² for this one", "CuAlTe₂ ends, before relaxing and in one cell of its face, in CuAlTe₂, CuAlTe₂ at 2.2 Å", "ScSi ends, before relaxing and in one cell of its face, in Sc, Si at 0.6 Å, Si at 2.2 Å, Sc at 2.8 Å"], "other_endings": [], "bonding": "shortest distance across 2.39 Å (Si–Cu, the film's atom first); contacts within 1.17 times their covalent radii and 0.7 Å of both atoms' shortest: Si–Cu 1.3 per nm² at 2.39–2.46 Å, Si–Al 0.7 per nm² at 2.66 Å, Sc–Cu 3.3 per nm² at 2.70–3.04 Å, Sc–Te 7.9 per nm² at 2.75–3.41 Å, Sc–Al 3.9 per nm² at 2.86–3.20 Å", "structure": {"cell_A": [[4.933, 6.934, 0.0], [-17.085, 6.934, 0.0], [0.0, 0.0, 46.08]], "symbols": "Te Cu Al Te Te Cu Al Te Te Cu Al Te Te Cu Al Te Te Cu Al Te Te Cu Al Te Te Cu Al Te Te Cu Al Te Te Cu Al Te Te Cu Al Te Te Cu Al Te Te Cu Al Te Te Cu Al Te Te Cu Al Te Te Cu Al Te Te Cu Al Te Te Cu Al Te Te Cu Al Te Te Cu Al Te Te Cu Al Te Te Cu Al Te Te Cu Al Te Te Cu Al Te Te Cu Al Te Te Cu Al Te Te Cu Al Te Te Cu Al Te Sc Si Si Sc Sc Si Si Sc Sc Si Si Sc Sc Si Si Sc Sc Si Si Sc Sc Si Si Sc Sc Si Si Sc Sc Si Si Sc Sc Si Si Sc Sc Si Si Sc Sc Si Si Sc Sc Si Si Sc Sc Si Si Sc Sc Si Si Sc Sc Si Si Sc Sc Si Si Sc Sc Si Si Sc Sc Si Si Sc Sc Si Si Sc Sc Si Si Sc Sc Si Si Sc Sc Si Si Sc Sc Si Si Sc Sc Si Si Sc Sc Si Si Sc Sc Si Si Sc Sc Si Si Sc Sc Si Si Sc Sc Si Si Sc Sc Si Si Sc Sc Si Si Sc Sc Si Si Sc Sc Si Si Sc", "substrate_atoms": 108, "positions_from_the_learned_potential_A": [[-12.34, 6.09, 7.18], [-0.4, 0.31, 7.88], [-7.87, 10.58, 7.98], [-9.84, 9.5, 6.84], [-10.93, 12.93, 9.36], [-10.59, 10.33, 9.14], [-13.43, 7.01, 9.35], [-5.91, 9.62, 9.37], [-9.69, 9.53, 11.44], [-7.25, 10.41, 11.42], [-12.16, 13.83, 11.48], [-12.24, 6.05, 11.51], [-6.08, 9.5, 13.56], [-13.42, 6.93, 13.6], [-10.95, 10.4, 13.6], [-10.91, 13.03, 13.63], [-12.18, 6.1, 15.69], [-12.15, 13.87, 15.72], [-7.28, 10.4, 15.72], [-9.75, 9.5, 15.76], [-10.96, 12.97, 17.81], [-10.95, 10.4, 17.85], [-13.42, 6.93, 17.85], [-6.04, 9.56, 17.89], [-9.68, 9.56, 19.9], [-7.28, 10.47, 19.92], [4.91, 6.94, 20.0], [-12.23, 6.1, 20.01], [-6.07, 9.64, 22.01], [-13.56, 7.11, 21.95], [-11.09, 10.36, 21.95], [-10.96, 13.0, 22.21], [-12.35, 6.14, 23.98], [-10.02, 6.97, 23.64], [-7.26, 10.4, 24.3], [-9.83, 9.48, 24.11], [2.34, 6.09, 7.18], [-2.81, 7.24, 7.88], [1.87, 3.65, 7.98], [-0.09, 2.57, 6.84], [-1.19, 6.0, 9.36], [-0.84, 3.4, 9.14], [1.24, 7.01, 9.35], [-13.24, 9.62, 9.37], [0.06, 2.6, 11.44], [-14.59, 10.41, 11.42], [-2.42, 6.9, 11.48], [2.44, 6.05, 11.51], [-13.42, 9.5, 13.56], [1.26, 6.93, 13.6], [-1.2, 3.47, 13.6], [-1.17, 6.1, 13.63], [2.5, 6.1, 15.69], [-2.41, 6.93, 15.72], [-14.62, 10.4, 15.72], [-0.01, 2.57, 15.76], [-1.21, 6.04, 17.81], [-1.2, 3.47, 17.85], [1.26, 6.93, 17.85], [-13.38, 9.56, 17.89], [0.05, 2.62, 19.93], [2.47, 3.49, 19.97], [-2.36, 6.84, 20.07], [2.43, 6.06, 20.03], [-13.57, 9.64, 22.19], [1.16, 6.99, 22.06], [-1.19, 3.35, 22.12], [-1.21, 5.99, 22.34], [2.14, 6.05, 24.24], [-11.24, 12.44, 24.81], [-13.3, 10.98, 24.62], [-0.26, 2.51, 24.46], [-5.0, 6.09, 7.18], [-10.15, 7.24, 7.88], [-5.47, 3.65, 7.98], [-2.5, 9.5, 6.84], [-8.53, 6.0, 9.36], [-8.18, 3.4, 9.14], [-6.09, 7.01, 9.35], [-3.5, 2.68, 9.37], [-2.35, 9.53, 11.44], [-4.85, 3.47, 11.42], [-9.76, 6.9, 11.48], [-4.9, 6.05, 11.51], [-3.68, 2.57, 13.56], [-6.08, 6.93, 13.6], [-3.61, 10.4, 13.6], [-8.51, 6.1, 13.63], [-4.84, 6.1, 15.69], [-9.75, 6.93, 15.72], [-4.87, 3.47, 15.72], [-2.41, 9.5, 15.76], [-8.55, 6.04, 17.81], [-3.61, 10.4, 17.85], [-6.08, 6.93, 17.85], [-3.63, 2.63, 17.89], [-2.35, 9.47, 19.91], [-4.87, 3.4, 19.99], [-9.74, 6.95, 19.95], [-4.84, 5.97, 19.93], [-3.69, 2.61, 22.1], [-6.01, 7.11, 21.85], [-3.56, 10.36, 22.03], [-8.36, 6.06, 22.02], [-4.79, 6.48, 23.98], [-2.41, 5.51, 24.81], [-4.52, 3.81, 24.43], [-2.11, 9.71, 24.15], [-12.18, 12.09, 39.24], [-16.32, 7.68, 38.72], [-10.51, 13.04, 37.14], [-14.65, 8.62, 36.51], [-10.51, 13.03, 34.38], [4.02, 6.73, 33.76], [-12.18, 12.09, 32.17], [-16.32, 7.68, 31.55], [-12.2, 12.07, 29.38], [-16.29, 7.63, 28.82], [-10.54, 13.02, 27.11], [-14.69, 8.61, 26.45], [-1.79, 1.38, 39.24], [-1.0, 3.9, 38.72], [-0.12, 2.32, 37.14], [0.68, 4.84, 36.51], [-0.12, 2.32, 34.38], [-2.67, 2.95, 33.76], [-1.79, 1.37, 32.17], [-1.0, 3.89, 31.55], [-1.78, 1.37, 29.4], [-1.0, 3.92, 28.78], [-0.07, 2.29, 27.4], [0.67, 4.77, 26.39], [1.56, 3.27, 39.24], [2.35, 5.79, 38.72], [-13.85, 11.14, 37.14], [4.02, 6.73, 36.51], [-13.86, 11.14, 34.38], [0.68, 4.84, 33.76], [1.56, 3.26, 32.17], [2.35, 5.78, 31.55], [1.56, 3.26, 29.41], [2.34, 5.79, 28.7], [-13.87, 11.1, 27.2], [3.99, 6.8, 26.4], [-1.96, 9.57, 39.24], [-6.11, 5.16, 38.72], [-5.22, 3.58, 37.14], [-4.43, 6.1, 36.51], [-5.23, 3.58, 34.38], [-7.78, 4.21, 33.76], [-1.96, 9.57, 32.17], [-6.1, 5.15, 31.55], [-1.95, 9.57, 29.42], [-6.12, 5.14, 28.8], [-5.19, 3.59, 27.2], [-4.45, 6.12, 26.65], [-3.55, 4.53, 39.24], [-2.76, 7.05, 38.72], [-1.88, 5.47, 37.14], [-1.08, 7.99, 36.51], [-1.88, 5.47, 34.38], [-4.43, 6.1, 33.76], [-3.55, 4.52, 32.17], [-2.76, 7.04, 31.55], [-3.54, 4.53, 29.39], [-2.72, 7.04, 28.79], [-1.85, 5.51, 27.13], [-1.09, 8.05, 26.46], [-0.2, 6.42, 39.24], [-4.34, 2.01, 38.72], [1.47, 7.36, 37.14], [-2.67, 2.95, 36.51], [1.47, 7.36, 34.38], [-1.09, 7.99, 33.76], [-0.2, 6.42, 32.17], [-4.34, 2.0, 31.55], [-0.19, 6.44, 29.39], [-4.33, 2.02, 28.79], [1.44, 7.42, 27.2], [-2.57, 2.96, 26.5], [-7.07, 10.83, 39.24], [-11.21, 6.42, 38.72], [-10.33, 4.84, 37.14], [-9.54, 7.36, 36.51], [-10.33, 4.84, 34.38], [-12.89, 5.47, 33.76], [-7.07, 10.83, 32.17], [-11.21, 6.41, 31.55], [-7.08, 10.82, 29.42], [-11.2, 6.41, 28.78], [-10.31, 4.82, 27.23], [-9.58, 7.38, 26.51], [-8.66, 5.79, 39.24], [-7.87, 8.31, 38.72], [-6.99, 6.73, 37.14], [-6.19, 9.25, 36.51], [-6.99, 6.73, 34.38], [-9.54, 7.36, 33.76], [-8.66, 5.78, 32.17], [-7.87, 8.31, 31.55], [-8.66, 5.78, 29.44], [-7.88, 8.29, 28.83], [-7.03, 6.73, 27.27], [-6.16, 9.21, 26.63], [-5.31, 7.68, 39.24], [-4.52, 10.2, 38.72], [-3.64, 8.62, 37.14], [-7.78, 4.21, 36.51], [-3.64, 8.62, 34.38], [-6.19, 9.25, 33.76], [-5.31, 7.68, 32.17], [-4.52, 10.2, 31.55], [-5.31, 7.67, 29.43], [-4.51, 10.21, 28.82], [-3.62, 8.64, 27.3], [-7.78, 4.21, 26.57], [-13.77, 7.05, 39.24], [-12.97, 9.57, 38.72], [-12.09, 7.99, 37.14], [-11.3, 10.51, 36.51], [-12.09, 7.99, 34.38], [-14.65, 8.62, 33.76], [-13.77, 7.05, 32.17], [-12.97, 9.57, 31.55], [-13.76, 7.02, 29.41], [-13.0, 9.55, 28.78], [-12.13, 7.98, 27.24], [-11.28, 10.44, 26.57], [-10.42, 8.94, 39.24], [-9.63, 11.46, 38.72], [-8.75, 9.88, 37.14], [-12.89, 5.47, 36.51], [-8.75, 9.88, 34.38], [-11.3, 10.51, 33.76], [-10.42, 8.94, 32.17], [-9.63, 11.46, 31.55], [-10.44, 8.93, 29.42], [-9.65, 11.45, 28.77], [-8.72, 9.84, 27.28], [-12.86, 5.41, 26.61]], "relaxed_positions_A": [[-12.34, 6.09, 7.18], [-0.4, 0.31, 7.88], [-7.87, 10.58, 7.98], [-9.84, 9.5, 6.84], [-10.93, 12.93, 9.36], [-10.59, 10.33, 9.14], [-13.43, 7.01, 9.35], [-5.91, 9.62, 9.37], [-9.69, 9.53, 11.44], [-7.25, 10.41, 11.42], [-12.16, 13.83, 11.48], [-12.24, 6.05, 11.51], [-6.08, 9.5, 13.56], [-13.42, 6.93, 13.6], [-10.95, 10.4, 13.6], [-10.91, 13.03, 13.63], [-12.18, 6.1, 15.69], [-12.15, 13.87, 15.72], [-7.28, 10.4, 15.72], [-9.75, 9.5, 15.76], [-10.96, 12.97, 17.81], [-10.95, 10.4, 17.85], [-13.42, 6.93, 17.85], [-6.04, 9.56, 17.89], [-9.67, 9.58, 19.89], [-7.28, 10.5, 19.91], [4.91, 6.94, 20.0], [-12.22, 6.11, 20.01], [-6.07, 9.65, 21.98], [-13.54, 7.11, 21.94], [-11.07, 10.36, 21.95], [-10.94, 13.01, 22.2], [-12.39, 6.15, 24.0], [-10.11, 7.04, 23.61], [-7.17, 10.42, 24.29], [-9.8, 9.52, 24.12], [2.34, 6.09, 7.18], [-2.81, 7.24, 7.88], [1.87, 3.65, 7.98], [-0.09, 2.57, 6.84], [-1.19, 6.0, 9.36], [-0.84, 3.4, 9.14], [1.24, 7.01, 9.35], [-13.24, 9.62, 9.37], [0.06, 2.6, 11.44], [-14.59, 10.41, 11.42], [-2.42, 6.9, 11.48], [2.44, 6.05, 11.51], [-13.42, 9.5, 13.56], [1.26, 6.93, 13.6], [-1.2, 3.47, 13.6], [-1.17, 6.1, 13.63], [2.5, 6.1, 15.69], [-2.41, 6.93, 15.72], [-14.62, 10.4, 15.72], [-0.01, 2.57, 15.76], [-1.21, 6.04, 17.81], [-1.2, 3.47, 17.85], [1.26, 6.93, 17.85], [-13.38, 9.56, 17.89], [0.07, 2.62, 19.91], [2.48, 3.5, 19.99], [-2.37, 6.85, 20.07], [2.43, 6.06, 20.03], [-13.56, 9.65, 22.22], [1.16, 7.0, 22.04], [-1.15, 3.35, 22.12], [-1.2, 5.99, 22.32], [2.07, 6.05, 24.24], [-11.18, 12.46, 24.85], [-13.28, 11.08, 24.63], [-0.23, 2.49, 24.48], [-5.0, 6.09, 7.18], [-10.15, 7.24, 7.88], [-5.47, 3.65, 7.98], [-2.5, 9.5, 6.84], [-8.53, 6.0, 9.36], [-8.18, 3.4, 9.14], [-6.09, 7.01, 9.35], [-3.5, 2.68, 9.37], [-2.35, 9.53, 11.44], [-4.85, 3.47, 11.42], [-9.76, 6.9, 11.48], [-4.9, 6.05, 11.51], [-3.68, 2.57, 13.56], [-6.08, 6.93, 13.6], [-3.61, 10.4, 13.6], [-8.51, 6.1, 13.63], [-4.84, 6.1, 15.69], [-9.75, 6.93, 15.72], [-4.87, 3.47, 15.72], [-2.41, 9.5, 15.76], [-8.55, 6.04, 17.81], [-3.61, 10.4, 17.85], [-6.08, 6.93, 17.85], [-3.63, 2.63, 17.89], [-2.35, 9.49, 19.91], [-4.88, 3.42, 19.98], [-9.72, 6.95, 19.97], [-4.86, 5.99, 19.95], [-3.67, 2.62, 22.07], [-6.04, 7.11, 21.88], [-3.55, 10.36, 22.07], [-8.37, 6.08, 22.09], [-4.74, 6.59, 24.0], [-2.4, 5.48, 24.87], [-4.43, 3.91, 24.36], [-2.02, 9.74, 24.16], [-12.2, 12.07, 39.3], [-16.34, 7.66, 38.78], [-10.52, 13.02, 37.2], [-14.66, 8.6, 36.56], [-10.52, 13.01, 34.44], [4.01, 6.71, 33.82], [-12.2, 12.07, 32.22], [-16.34, 7.66, 31.61], [-12.21, 12.05, 29.4], [-16.32, 7.62, 28.86], [-10.55, 13.0, 27.17], [-14.71, 8.58, 26.5], [-1.8, 1.36, 39.3], [-1.01, 3.88, 38.78], [-0.13, 2.3, 37.2], [0.66, 4.82, 36.56], [-0.13, 2.3, 34.44], [-2.69, 2.93, 33.82], [-1.8, 1.35, 32.22], [-1.01, 3.87, 31.61], [-1.8, 1.36, 29.45], [-1.0, 3.91, 28.8], [-0.1, 2.26, 27.42], [0.67, 4.76, 26.45], [1.54, 3.25, 39.3], [2.34, 5.77, 38.78], [-13.87, 11.12, 37.2], [4.01, 6.71, 36.56], [-13.87, 11.12, 34.44], [0.66, 4.82, 33.82], [1.54, 3.24, 32.22], [2.34, 5.76, 31.61], [1.54, 3.24, 29.44], [2.33, 5.78, 28.75], [-13.88, 11.09, 27.23], [3.97, 6.78, 26.45], [-1.98, 9.55, 39.3], [-6.12, 5.14, 38.78], [-5.24, 3.56, 37.2], [-4.45, 6.08, 36.56], [-5.24, 3.56, 34.44], [-7.79, 4.19, 33.82], [-1.98, 9.55, 32.22], [-6.12, 5.13, 31.61], [-1.97, 9.54, 29.46], [-6.14, 5.12, 28.85], [-5.21, 3.56, 27.26], [-4.46, 6.08, 26.69], [-3.57, 4.51, 39.3], [-2.77, 7.03, 38.78], [-1.89, 5.45, 37.2], [-1.1, 7.97, 36.56], [-1.89, 5.45, 34.44], [-4.45, 6.08, 33.82], [-3.57, 4.5, 32.22], [-2.77, 7.03, 31.61], [-3.56, 4.52, 29.42], [-2.75, 7.03, 28.84], [-1.86, 5.5, 27.19], [-1.13, 8.03, 26.52], [-0.22, 6.4, 39.3], [-4.36, 1.99, 38.78], [1.45, 7.34, 37.2], [-2.68, 2.93, 36.56], [1.45, 7.34, 34.44], [-1.1, 7.97, 33.82], [-0.22, 6.4, 32.22], [-4.36, 1.98, 31.61], [-0.19, 6.42, 29.43], [-4.34, 2.0, 28.85], [1.41, 7.41, 27.24], [-2.6, 2.95, 26.53], [-7.09, 10.81, 39.3], [-11.23, 6.4, 38.78], [-10.35, 4.82, 37.2], [-9.55, 7.34, 36.56], [-10.35, 4.82, 34.44], [-12.9, 5.45, 33.82], [-7.09, 10.81, 32.22], [-11.23, 6.39, 31.61], [-7.08, 10.8, 29.46], [-11.21, 6.39, 28.82], [-10.31, 4.8, 27.27], [-9.6, 7.36, 26.55], [-8.67, 5.77, 39.3], [-7.88, 8.29, 38.78], [-7.0, 6.71, 37.2], [-6.21, 9.23, 36.56], [-7.0, 6.71, 34.44], [-9.55, 7.34, 33.82], [-8.67, 5.77, 32.22], [-7.88, 8.29, 31.61], [-8.68, 5.76, 29.47], [-7.88, 8.26, 28.87], [-7.06, 6.7, 27.28], [-6.18, 9.18, 26.67], [-5.33, 7.66, 39.3], [-4.53, 10.18, 38.78], [-3.65, 8.6, 37.2], [-7.79, 4.19, 36.56], [-3.65, 8.6, 34.44], [-6.21, 9.23, 33.82], [-5.33, 7.66, 32.22], [-4.53, 10.18, 31.61], [-5.32, 7.65, 29.45], [-4.52, 10.18, 28.87], [-3.65, 8.61, 27.32], [-7.77, 4.16, 26.62], [-13.78, 7.03, 39.3], [-12.99, 9.55, 38.78], [-12.11, 7.97, 37.2], [-11.31, 10.49, 36.56], [-12.11, 7.97, 34.44], [-14.66, 8.6, 33.82], [-13.78, 7.03, 32.22], [-12.99, 9.55, 31.61], [-13.77, 7.0, 29.43], [-13.0, 9.52, 28.82], [-12.14, 7.95, 27.26], [-11.27, 10.42, 26.62], [-10.43, 8.92, 39.3], [-9.64, 11.44, 38.78], [-8.76, 9.86, 37.2], [-12.9, 5.45, 36.56], [-8.76, 9.86, 34.44], [-11.32, 10.49, 33.82], [-10.43, 8.92, 32.22], [-9.64, 11.44, 31.61], [-10.45, 8.9, 29.45], [-9.66, 11.42, 28.82], [-8.72, 9.82, 27.32], [-12.86, 5.38, 26.66]], "largest_force_eV_per_A": 0.02}, "notes_on_the_results": {"warnings": ["The joined cell has rearranged, moving an atom of Cu in CuAlTe₂ by 1.8 Å, and another search could end elsewhere.", "The crystals have begun to react or mix, and the values include that. These atoms have lost at least half of their shortest bonds to their own crystal, and are bonded to the other: 1 Te of CuAlTe₂ (from Cu to Sc)."]}, "run_times": ["structure search with the learned potential PET-MAD and D3 (240 atoms): 550 s on 16 vCPUs (AMD EPYC).", "r²SCAN+rVV10 potentials and edges of a bulk crystal in our DFT code (8 atoms): 8 s on 16 vCPUs (AMD EPYC).", "HSE06 band edges of a bulk crystal in our DFT code (8 atoms): 17 s on 16 vCPUs (AMD EPYC).", "r²SCAN+rVV10 relaxation of a slab in our DFT code, 2 runs (108 to 240 atoms): 132 to 1,623 s each on 16 vCPUs (AMD EPYC, Intel Xeon).", "r²SCAN+rVV10 single point of a slab in our DFT code (240 atoms): 346 s on 60 vCPUs (Intel Xeon).", "r²SCAN+rVV10 single point of a slab in our DFT code (108 atoms): 276 s on 16 vCPUs (Intel Xeon).", "r²SCAN+rVV10 relaxation of a slab in our DFT code (132 atoms): 405 s on 16 vCPUs (Intel Xeon).", "r²SCAN+rVV10 single point of a slab in our DFT code (132 atoms): 1,158 s on 16 vCPUs (Intel Xeon)."]}